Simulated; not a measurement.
{"property": "ideal tensile strength", "host": "V2AlC", "host_structure": "MAX-phase", "load": "tension along [0 0 0 1]", "series": ["Ideal strengths of MAX-phase V2AlC", "The ideal strength of MAX-phase crystals in tension along [0 0 0 1]"], "definition": "The crystal is stretched along [0 0 0 1], which is z, with its atoms and the other five stresses relaxed. The x axis is along [2 -1 -1 0]. The ideal strength is the first peak of the true stress against the engineering strain, along a path that keeps the cell's periodicity and the symmetry that the load leaves. It is an upper bound for a crystal with no defects, and real ones usually fail far below it.", "method": "r²SCAN, PBEsol and RPBE each relaxed the crystal and followed its own path, in VASP 6.6.1 (a patched build), in a cell of 8 atoms with 1,500 k-points and Methfessel–Paxton smearing of 0.2 eV. All values are from plane waves to 600 eV and the PAW datasets V_sv_GW, Al and C_GW_new. Stresses were corrected for the basis's Pulay stress. An optimiser of ours relaxed whatever the load's symmetry leaves free, until what was left should change the stress by about 1% or 0.02 GPa, though a point, even the peak, can be some 6% high where the crystal is about to give way. The highest point was then nudged, within that symmetry, and relaxed again more tightly. A fall of under 2% or 0.12 GPa isn't counted as a peak. The peak is the highest calculated point, so its strain can be off by half a step, and its stress can be about 2% low. The runs had no spin, and at the highest stress a start from parallel moments found no lower state. r²SCAN's path was tested near its highest stress, and further back if it was unstable there. The test took the phonons by finite displacements (Phonopy), at the 4 wavevectors of a supercell of 32 atoms with 192 k-points, and long waves in every direction from the elastic constants under that stress. It misses instabilities at other wavevectors, and any that has healed by that strain. Wavevectors are in the conventional cell's reciprocal vectors. There is no spin–orbit coupling, zero-point motion or temperature.", "known_errors": "On the cases calculated so far, the main method missed its check against published measurements, most of them taken from abstracts or at second hand: the limit in tension should be at least the strength of the best whiskers, nanowires and sheets, and was 2.4 times that at the median of 31 axes. But it was over 10% below in 5, mostly fcc metals along [1 1 0], whose measurements are themselves doubtful. Over all, the order was right in 84% of the pairs whose measurements differ by over 30%. In a sample of cases, a finer k-mesh with less smearing moved most peaks by under 1%, but several metals' by up to 7%. Where a curve pauses, the mesh can also decide whether that pause counts as the first peak, and so change the value severalfold. Single points in a second code, our DFT code, on the same structures gave most peak stresses within 2%, and all over 1 GPa within 6%. A metal's first slope is less certain than its peak. ", "peak_stress_GPa": {"r2SCAN": 34.6, "PBEsol": 33.5, "RPBE": 29.8}, "agreement": "The methods span 4.8 GPa, or 15% of their mean size.", "strain_at_the_peak_percent": {"r2SCAN": 20.0, "PBEsol": 20.0, "RPBE": 20.0}, "how_the_path_ends": {"r2SCAN, PBEsol and RPBE": "The stress passes through a smooth peak."}, "earlier_instability": "In r²SCAN no tested phonon or long wave is clearly unstable at a strain of 17.5%, where the stress is 99% of its highest.", "peak_stress_over_modulus_under_this_load_r2SCAN": 0.117, "unstrained_crystal": {"space_group": "P6_3/mmc (194)", "conventional_cell_to_which_the_indices_refer": {"r2SCAN": {"a_ang": 2.885, "c_ang": 13.115, "gamma": 120.0}, "PBEsol": {"a_ang": 2.879, "c_ang": 13.03, "gamma": 120.0}, "RPBE": {"a_ang": 2.922, "c_ang": 13.225, "gamma": 120.0}}, "modulus_under_this_load_from_the_elastic_constants_r2SCAN_GPa": 294, "the_same_from_a_parabola_through_the_path's_first_three_points_r2SCAN_GPa": 293, "structure_r2SCAN": {"cell_ang": [[2.885, 0.0, 0.0], [-1.442, 2.498, 0.0], [0.0, 0.0, 13.115]], "atoms_ang": ["V 0.000 1.665 7.682", "V 1.442 0.833 1.125", "V 1.442 0.833 5.433", "V 0.000 1.665 11.990", "Al 0.000 1.665 3.279", "Al 1.442 0.833 9.836", "C 0.000 0.000 0.000", "C 0.000 0.000 6.557"]}}, "path_r2SCAN": {"columns": ["strain_percent", "stress_GPa", "energy_meV_per_atom", "volume_change_percent", "strain_along_x_percent", "strain_along_y_percent", "the_V–Al_bond_that_stretches_most_ang"], "rows": ["0.0 | 0.02 | 0.0 | 0.0 | 0.0 | 0.0 | 2.723", "1.0 | 2.93 | 1.1 | 0.5 | -0.2 | -0.2 | 2.74", "2.5 | 7.27 | 6.7 | 1.4 | -0.5 | -0.5 | 2.767", "5.0 | 14.1 | 26.1 | 3.0 | -1.0 | -1.0 | 2.815", "7.5 | 20.3 | 57.1 | 4.7 | -1.3 | -1.3 | 2.867", "10.0 | 25.4 | 98.1 | 6.6 | -1.6 | -1.6 | 2.923", "12.5 | 29.4 | 147.2 | 8.6 | -1.8 | -1.8 | 2.983", "15.0 | 32.3 | 202.2 | 10.6 | -1.9 | -1.9 | 3.046", "17.5 | 34.1 | 261.1 | 12.8 | -2.0 | -2.0 | 3.111", "20.0 | 34.6 | 322.0 | 15.1 | -2.1 | -2.1 | 3.182", "22.5 | 34.0 | 382.8 | 17.4 | -2.1 | -2.1 | 3.256", "25.0 | 32.6 | 441.8 | 19.8 | -2.1 | -2.1 | 3.333"]}, "tests_of_stability_r2SCAN": {"columns": ["strain_percent", "lowest_phonon", "stiffness_of_the_softest_long_wave_GPa"], "rows": ["17.5 | 1.65 THz at Γ | 43.7"]}, "path_PBEsol_strain_percent_and_stress_GPa": "0.0 0.0; 1.0 2.82; 2.5 6.98; 5.0 13.5; 7.5 19.4; 10.0 24.4; 12.5 28.4; 15.0 31.1; 17.5 32.8; 20.0 33.5; 22.5 33.1; 25.0 31.9", "path_RPBE_strain_percent_and_stress_GPa": "0.0 0.02; 1.0 2.63; 2.5 6.42; 5.0 12.4; 7.5 17.7; 10.0 22.2; 12.5 25.6; 15.0 28.0; 17.5 29.4; 20.0 29.8; 22.5 29.2; 25.0 28.1", "at_the_highest_stress_r2SCAN": {"space_group": "P6_3/mmc (194)", "stresses_xx_yy_zz_yz_xz_xy_GPa_tension_positive": [0.0, 0.0, 34.6, 0.0, 0.0, 0.0], "bonds_in_the_cell_with_their_lengths_unstrained_and_here_ang": ["12 V–Al: 2.72 to 3.18", "12 V–C: 2.01 to 2.03", "6 Al–Al: 2.88 to 2.82"], "structure": {"cell_ang": [[2.825, 0.0, 0.0], [-1.412, 2.446, 0.0], [0.0, 0.0, 15.738]], "atoms_ang": ["V 0.000 1.631 9.071", "V 1.412 0.815 1.202", "V 1.412 0.815 6.667", "V 0.000 1.631 14.536", "Al 0.000 1.631 3.934", "Al 1.412 0.815 11.803", "C 0.000 0.000 0.000", "C 0.000 0.000 7.869"]}}, "run_times": ["r²SCAN relaxation of the crystal, in VASP (8 atoms): 649 s on 32 vCPUs (AMD EPYC).", "r²SCAN relaxations along the path, in VASP (8 atoms): 1,322 s on 32 vCPUs (Intel Xeon).", "r²SCAN single point at the peak, and a trial of moments, in VASP (8 atoms): 311 s on 32 vCPUs (Intel Xeon).", "r²SCAN phonons and stiffness of the unstrained crystal, in VASP (32 atoms): 9,220 s on 32 vCPUs (AMD EPYC).", "r²SCAN phonons and stiffness of the strained crystal, in VASP (32 atoms): 20,676 s on 32 vCPUs (AMD EPYC).", "PBEsol relaxation of the crystal, in VASP (8 atoms): 144 s on 32 vCPUs (AMD EPYC).", "PBEsol relaxations along the path, in VASP (8 atoms): 802 s on 32 vCPUs (AMD EPYC).", "RPBE relaxation of the crystal, in VASP (8 atoms): 146 s on 32 vCPUs (AMD EPYC).", "RPBE relaxations along the path, in VASP (8 atoms): 764 s on 32 vCPUs (AMD EPYC)."]}